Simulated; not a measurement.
{"material": "Pbcn W₂C(010) on Cmce KO(111)", "family": "metals on semiconductors and insulators", "design": {"substrate": "KO", "film": "W2C", "fit": 1}, "method": "One abrupt interface between two stoichiometric slabs in vacuum, at 0 K, with the film strained to the substrate. Indices are on the axes of each space group's standard setting. Each crystal was relaxed beforehand in r²SCAN+rVV10 in VASP. The learned potential PET-MAD ranked its faces and endings, and with D3 chose the arrangement, and but for magnetic metals and some other magnets set the film's thinning and inner displacements and each slab's far face, which DFT holds as they are. r²SCAN+rVV10 in our DFT code (PAW, 480 eV, dipole correction) relaxed up to 6 Å on each side of the interface, and the same atoms of each slab alone, for up to three pairs of endings. The values are those of the pair with the highest work of separation less the cost of its two cuts, which is the potential's less what the bare slabs gain in DFT. Band edges are those of the unstrained bulk crystals in HSE06, plus any spin–orbit shift from r²SCAN in VASP, lined up by the atoms' potentials in each slab's middle, and followed to the interface along any field there.", "check_against_measurements": {"summary": "The barriers were compared with published measurements on 249 pairs, whatever face was measured and with a pair's two barriers related by its measured gap, and were 0.45 eV off for electrons and 0.53 for holes (root mean square), with the largest misses on wide gaps. Their differences between two substrates under one metal beat predicting none, though for electrons only narrowly without the gaps of over 5 eV, but those between two metals on one substrate didn't: they were 0.44 eV off against 0.38, though 70% of those measured at 0.2 eV or more had the right sign. The works were compared with those of 62 pairs, mostly from liquid drops on ceramics or glass and then raised by 28% (the median by which the solid metals' calculated surface energies exceed their liquids' measured surface tensions), and were 0.76 J/m² too high on average, most of all on nitrides, SiC and diamond, and their differences were worse than predicting none (1.04 against 0.54 J/m²). The dipole is unchecked. Where two metals' barriers were calculated to differ by 0.65 eV or more, the measured difference was typically a third of that, so a ranking of metals is the calculation's, and may not hold in real contacts. The 25 electron barriers that were calculated at 0.6 eV or less, with 1.5 eV or more for holes, were 0.5 eV too low on average. About a fifth of the library was added after this comparison: most of its magnets, ordered alloys and semimetals, every crystal of over 24 atoms, and those with Pr, Nd or a noble gas. Eleven electron barriers with those metals, seven of them Cr's, were then 0.77 eV off, or 0.43 without Cr on BN, which was 2.2 eV too low. Three more were stopped unfinished.", "properties": {"electron barrier": {"bar": "missed, with an error in a change of substrate of 0.63 eV, against a bar of 0.40 and 1.31 for predicting no change", "least_change_taken_as_resolved": "0.65 eV"}, "hole barrier": {"bar": "missed, with an error in a change of substrate of 0.80 eV, against a bar of 0.40 and 1.71 for predicting no change", "least_change_taken_as_resolved": "0.8 eV"}}, "failed": {"a barrier's change between two metals on one substrate": "an error of 0.44 eV, against a bar of 0.40 and 0.38 for predicting no change", "work of separation": "an error in a change of 1.04 J/m², against a bar of 0.45 and 0.54 for predicting no change"}}, "known_limit": "Against measurements of liquid metals on crystals with a gap, this method's works of separation did worse than predicting no change. They are those of ideal, clean faces, and can be many times the measured ones, above all on diamond, SiC and nitrides.", "warnings": ["Nothing tests how far the two crystals would react in time, or whether this interface could be grown. Other faces, endings or oxygen contents can give very different values."], "caution": "Some of these results are doubtful; see the notes after them.", "substrate": {"formula": "KO", "space_group": "Cmce", "lattice_lengths_A": [6.664, 6.911, 6.423], "face": "(111)", "cells_in_the_ending": 1, "outer_planes_before_relaxing": "K, KO at 0.7 Å, O₂ at 1.3 Å, KO at 1.9 Å", "on_the_relaxed_bare_face": "each element's outermost atom lies at a depth of 0.0 Å for K and 0.6 Å for O", "hse06_gap_eV": 4.24, "r2scan_rvv10_gap_without_spin_orbit_coupling_eV": 2.93, "spin_orbit_coupling_included": false, "bare_ionisation_energy_eV": 3.02, "bare_electron_affinity_eV": -1.21}, "film": {"formula": "W2C", "space_group": "Pbcn", "lattice_lengths_A": [4.705, 6.063, 5.194], "face": "(010)", "cells_in_the_ending": 1, "outer_planes_before_relaxing": "W₂C, W₂C at 1.5 Å", "on_the_relaxed_bare_face": "each element's outermost atom lies at a depth of 0.0 Å for C and 0.3 Å for W", "note": "The lattice lengths are the unstrained crystal's, and the bare levels the strained film's.", "bare_work_function_eV": 4.39}, "fit": "3 cells of W₂C(010) on 2 of KO(111), with [100] along [1-10], in 77.0 Å² and 152 atoms; the film is strained by +3.7% and +1.3% in the plane and −2.4% along its normal", "values": {"electron_barrier_eV": 2.54, "hole_barrier_eV": 1.69, "work_of_separation_J_per_m2": 0.64, "shortest_distance_across_A": 1.95, "interface_dipole_eV": 3.06}, "standard_errors": {}, "definitions": {"electron_barrier_eV": "The substrate's conduction edge less the Fermi level.", "hole_barrier_eV": "The Fermi level less the substrate's valence edge.", "work_of_separation_J_per_m2": "The energy to part the interface into two relaxed slabs, with the film still strained.", "shortest_distance_across_A": "The shortest distance between an atom of the substrate and one of the film.", "interface_dipole_eV": "How far joining raises the film's levels against the substrate's, from where a common vacuum level puts them."}, "search": ["the learned potential PET-MAD, with D3's dispersion, relaxed 32 placings of 2 pairs of endings, and has a work of separation of 0.83 J/m² for this one", "KO ends, before relaxing and in one cell of its face, in K, KO at 0.7 Å, O₂ at 1.3 Å, KO at 1.9 Å", "W₂C ends, before relaxing and in one cell of its face, in W₂C, W₂C at 1.5 Å"], "other_endings": ["in the same DFT with W₂C ending in W₂C, W₂C at 1.6 Å, which ranks 0.23 J/m² behind: electron barrier 3.23 eV, hole barrier 1.01 eV, dipole +2.61 eV and work of separation 0.49 J/m², with a bare work function of 4.63 eV for W₂C and C–K nearest across (its joined cell's furthest atom, of W, moved 0.40 Å)"], "bonding": "shortest distance across 1.95 Å (W–O, the film's atom first); contacts within 1.17 times their covalent radii and 0.7 Å of both atoms' shortest: W–O 1.3 per nm² at 1.95 Å, C–K 2.6 per nm² at 2.84–3.22 Å, W–K 6.5 per nm² at 3.20–3.96 Å", "structure": {"cell_A": [[4.8, 0.0, 0.0], [-0.35, 16.034, 0.0], [0.0, 0.0, 44.8]], "symbols": "K K O O O O K K K K O O O O K K K K O O O O K K K K O O O O K K K K O O O O K K K K O O O O K K K K O O O O K K K K O O O O K K K K O O O O K K K K O O O O K K W W C C W W W W C C W W W W C C W W W W C C W W W W C C W W W W C C W W W W C C W W W W C C W W W W C C W W W W C C W W W W C C W W W W C C W W", "substrate_atoms": 80, "positions_from_the_learned_potential_A": [[3.81, 3.9, 6.96], [2.19, 7.41, 7.47], [1.42, 4.81, 7.51], [3.83, 1.53, 8.1], [4.71, 0.32, 8.25], [2.27, 5.03, 8.74], [1.42, 2.44, 8.77], [-0.1, 5.98, 9.46], [3.91, 1.01, 10.69], [2.34, 4.49, 11.38], [1.52, 1.94, 11.38], [3.83, 6.65, 11.91], [-0.08, 5.43, 12.06], [2.4, 2.13, 12.59], [1.42, 7.58, 12.59], [0.01, 3.06, 13.29], [3.91, 6.15, 14.52], [2.5, 1.62, 15.21], [1.52, 7.08, 15.22], [4.01, 3.78, 15.75], [0.09, 2.56, 15.9], [2.4, 7.28, 16.43], [1.6, 4.71, 16.44], [0.19, 0.18, 17.14], [4.09, 3.28, 18.36], [2.5, 6.77, 19.06], [1.7, 4.2, 19.06], [4.18, 0.91, 19.59], [0.08, 7.7, 19.7], [2.56, 4.35, 20.29], [1.75, 1.89, 20.18], [0.2, 5.36, 20.94], [4.19, 0.26, 22.31], [2.66, 4.04, 23.19], [2.53, 1.31, 24.25], [4.18, 6.05, 23.3], [0.25, 4.85, 23.48], [2.68, 2.16, 25.48], [1.58, 7.08, 24.36], [0.29, 2.67, 24.92], [3.64, 11.92, 6.96], [2.01, 15.43, 7.47], [1.24, 12.83, 7.51], [3.65, 9.55, 8.1], [4.53, 8.33, 8.25], [2.1, 13.05, 8.74], [1.24, 10.45, 8.77], [-0.28, 14.0, 9.46], [3.73, 9.03, 10.69], [2.17, 12.51, 11.38], [1.35, 9.95, 11.38], [3.66, 14.66, 11.91], [-0.26, 13.44, 12.06], [2.23, 10.15, 12.59], [1.25, 15.6, 12.59], [-0.16, 11.07, 13.29], [3.74, 14.17, 14.52], [2.33, 9.64, 15.21], [1.35, 15.09, 15.22], [3.83, 11.79, 15.75], [-0.08, 10.57, 15.9], [2.23, 15.29, 16.43], [1.42, 12.73, 16.44], [0.01, 8.2, 17.14], [3.91, 11.3, 18.36], [2.33, 14.78, 19.06], [1.52, 12.22, 19.06], [4.01, 8.92, 19.59], [-0.06, 15.76, 19.81], [2.42, 12.44, 20.24], [1.58, 9.86, 20.25], [0.04, 13.3, 20.94], [3.94, 8.34, 22.17], [2.51, 11.96, 22.89], [1.53, 9.32, 22.78], [4.17, 14.11, 23.32], [0.13, 12.84, 23.48], [2.42, 9.57, 23.95], [1.68, 14.58, 24.81], [0.01, 10.42, 24.63], [2.76, 10.1, 37.53], [0.33, 7.89, 37.53], [1.49, 11.67, 37.84], [1.55, 8.99, 36.33], [0.18, 10.73, 36.37], [2.79, 12.6, 36.37], [0.42, 8.1, 34.76], [2.67, 9.88, 34.76], [3.89, 11.67, 34.79], [3.95, 9.0, 33.34], [2.63, 12.57, 33.35], [0.36, 10.77, 33.36], [2.78, 9.9, 31.82], [0.32, 8.08, 31.82], [1.49, 11.67, 31.84], [1.56, 8.98, 30.4], [0.25, 10.76, 30.44], [2.72, 12.58, 30.42], [0.51, 8.05, 28.83], [2.65, 9.91, 28.85], [3.88, 11.67, 28.87], [3.99, 9.0, 27.37], [2.57, 12.7, 27.69], [0.43, 10.61, 27.74], [2.87, 4.75, 37.53], [0.45, 2.54, 37.53], [1.61, 6.33, 37.84], [1.66, 3.65, 36.33], [0.3, 5.39, 36.37], [2.91, 7.25, 36.37], [0.53, 2.76, 34.76], [2.79, 4.54, 34.76], [4.01, 6.32, 34.79], [4.06, 3.65, 33.34], [2.74, 7.22, 33.35], [0.47, 5.42, 33.36], [2.91, 4.54, 31.8], [0.43, 2.74, 31.79], [1.62, 6.31, 31.84], [1.68, 3.63, 30.36], [0.39, 5.4, 30.41], [2.87, 7.2, 30.42], [0.62, 2.69, 28.77], [2.79, 4.55, 28.81], [4.03, 6.31, 28.85], [4.14, 3.7, 27.37], [2.75, 7.39, 27.68], [0.57, 5.29, 27.68], [2.64, 15.44, 37.53], [0.21, 13.23, 37.53], [1.72, 0.98, 37.84], [1.43, 14.34, 36.33], [0.42, 0.04, 36.37], [3.02, 1.91, 36.37], [0.3, 13.45, 34.76], [2.56, 15.23, 34.76], [4.12, 0.98, 34.79], [3.83, 14.34, 33.34], [2.86, 1.88, 33.35], [0.59, 0.08, 33.36], [2.65, 15.24, 31.8], [0.19, 13.45, 31.8], [1.71, 0.98, 31.83], [1.41, 14.35, 30.37], [0.45, 0.11, 30.39], [2.96, 1.87, 30.41], [0.34, 13.42, 28.8], [2.46, 15.29, 28.79], [4.04, 1.02, 28.81], [3.77, 14.33, 27.33], [2.85, 2.06, 27.42], [0.19, 15.93, 27.68]], "relaxed_positions_A": [[3.81, 3.9, 6.96], [2.19, 7.41, 7.47], [1.42, 4.81, 7.51], [3.83, 1.53, 8.1], [4.71, 0.32, 8.25], [2.27, 5.03, 8.74], [1.42, 2.44, 8.77], [-0.1, 5.98, 9.46], [3.91, 1.01, 10.69], [2.34, 4.49, 11.38], [1.52, 1.94, 11.38], [3.83, 6.65, 11.91], [-0.08, 5.43, 12.06], [2.4, 2.13, 12.59], [1.42, 7.58, 12.59], [0.01, 3.06, 13.29], [3.91, 6.15, 14.52], [2.5, 1.62, 15.21], [1.52, 7.08, 15.22], [4.01, 3.78, 15.75], [0.09, 2.56, 15.9], [2.4, 7.28, 16.43], [1.6, 4.71, 16.44], [0.19, 0.18, 17.14], [4.09, 3.28, 18.36], [2.5, 6.77, 19.06], [1.7, 4.2, 19.06], [4.18, 0.91, 19.59], [0.08, 7.71, 19.69], [2.57, 4.36, 20.28], [1.75, 1.89, 20.18], [0.2, 5.37, 20.94], [4.09, 0.22, 22.31], [2.66, 4.05, 23.19], [2.53, 1.3, 24.27], [4.18, 6.05, 23.3], [0.27, 4.86, 23.47], [2.72, 2.11, 25.49], [1.59, 7.07, 24.3], [0.3, 2.68, 24.89], [3.64, 11.92, 6.96], [2.01, 15.43, 7.47], [1.24, 12.83, 7.51], [3.65, 9.55, 8.1], [4.53, 8.33, 8.25], [2.1, 13.05, 8.74], [1.24, 10.45, 8.77], [-0.28, 14.0, 9.46], [3.73, 9.03, 10.69], [2.17, 12.51, 11.38], [1.35, 9.95, 11.38], [3.66, 14.66, 11.91], [-0.26, 13.44, 12.06], [2.23, 10.15, 12.59], [1.25, 15.6, 12.59], [-0.16, 11.07, 13.29], [3.74, 14.17, 14.52], [2.33, 9.64, 15.21], [1.35, 15.09, 15.22], [3.83, 11.79, 15.75], [-0.08, 10.57, 15.9], [2.23, 15.29, 16.43], [1.42, 12.73, 16.44], [0.01, 8.2, 17.14], [3.91, 11.3, 18.36], [2.33, 14.78, 19.06], [1.52, 12.22, 19.06], [4.01, 8.92, 19.59], [-0.07, 15.75, 19.82], [2.43, 12.45, 20.24], [1.58, 9.86, 20.25], [0.03, 13.28, 20.96], [3.94, 8.34, 22.16], [2.46, 11.94, 22.9], [1.53, 9.32, 22.77], [4.15, 14.11, 23.32], [0.06, 12.82, 23.5], [2.42, 9.56, 23.94], [1.6, 14.56, 24.77], [-0.02, 10.41, 24.59], [2.78, 10.1, 37.56], [0.35, 7.9, 37.56], [1.51, 11.68, 37.88], [1.57, 9.0, 36.36], [0.2, 10.74, 36.4], [2.81, 12.61, 36.4], [0.44, 8.11, 34.79], [2.69, 9.89, 34.79], [3.91, 11.67, 34.83], [3.97, 9.0, 33.37], [2.65, 12.58, 33.39], [0.38, 10.77, 33.39], [2.78, 9.9, 31.85], [0.35, 8.09, 31.85], [1.51, 11.68, 31.85], [1.58, 8.99, 30.39], [0.24, 10.79, 30.45], [2.78, 12.57, 30.44], [0.52, 8.07, 28.82], [2.68, 9.91, 28.84], [3.91, 11.68, 28.87], [4.0, 9.01, 27.39], [2.6, 12.72, 27.71], [0.45, 10.63, 27.75], [2.89, 4.76, 37.56], [0.47, 2.55, 37.56], [1.63, 6.33, 37.88], [1.68, 3.65, 36.36], [0.32, 5.39, 36.4], [2.93, 7.26, 36.4], [0.55, 2.77, 34.79], [2.81, 4.55, 34.79], [4.03, 6.33, 34.83], [4.08, 3.66, 33.37], [2.76, 7.23, 33.39], [0.49, 5.43, 33.39], [2.9, 4.54, 31.84], [0.46, 2.75, 31.83], [1.64, 6.32, 31.85], [1.68, 3.65, 30.36], [0.38, 5.44, 30.42], [2.91, 7.19, 30.43], [0.6, 2.7, 28.79], [2.8, 4.53, 28.79], [4.04, 6.31, 28.84], [4.17, 3.7, 27.37], [2.75, 7.39, 27.69], [0.59, 5.29, 27.69], [2.66, 15.45, 37.56], [0.23, 13.24, 37.56], [1.74, 0.99, 37.88], [1.45, 14.34, 36.36], [0.44, 0.05, 36.4], [3.05, 1.92, 36.4], [0.32, 13.46, 34.79], [2.58, 15.23, 34.79], [4.14, 0.98, 34.83], [3.85, 14.35, 33.37], [2.88, 1.89, 33.39], [0.61, 0.08, 33.39], [2.65, 15.24, 31.85], [0.23, 13.46, 31.84], [1.74, 0.99, 31.84], [1.44, 14.37, 30.37], [0.45, 0.14, 30.4], [2.98, 1.87, 30.41], [0.36, 13.44, 28.81], [2.5, 15.27, 28.79], [4.05, 1.02, 28.79], [3.82, 14.34, 27.36], [2.87, 2.05, 27.44], [0.25, 15.95, 27.72]], "largest_force_eV_per_A": 0.037}, "notes_on_the_results": {"warnings": ["The joined cell has rearranged, moving an atom of O in KO by 1.5 Å, and another search could end elsewhere."]}, "run_times": ["structure search with the learned potential PET-MAD and D3 (152 atoms): 369 s on 16 vCPUs (AMD EPYC).", "r²SCAN+rVV10 potentials and edges of a bulk crystal in our DFT code (8 atoms): 4 s on 16 vCPUs (AMD EPYC).", "HSE06 band edges of a bulk crystal in our DFT code (8 atoms): 7 s on 16 vCPUs (AMD EPYC).", "r²SCAN+rVV10 relaxation of a slab in our DFT code, 5 runs (72 to 152 atoms): 76 to 1,531 s each on 16 vCPUs (AMD EPYC, Intel Xeon).", "r²SCAN+rVV10 single point of a slab in our DFT code, 5 runs (72 to 152 atoms): 39 to 833 s each on 16 vCPUs (AMD EPYC, Intel Xeon)."]}